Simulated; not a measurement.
{"formula": "Lu6IrO12", "space_group": "R-3", "property": "effective masses", "method": {"name": "r²SCAN without spin–orbit coupling or phonons, as the bare bands' conductivity masses, averaged over each edge's carriers at 300 K", "program": "The DFT code and BoltzTraP2 26.3.1", "known_error": "We have no test on magnets or on bands as narrow as its electrons' and holes', whose masses depend strongly on the functional, and whose real carriers often hop as small polarons."}, "notes": ["A carrier's mass is the harmonic mean over directions.", "The distance to the next band is the least at one k-point, among the states within 0.1 eV of the edge.", "The masses are averaged over magnetic domains.", "Spin–orbit coupling on its heavy atoms can change the masses markedly.", "r²SCAN puts lutetium's filled 4f level too high, so it may form the valence top here or mix into it, where a real crystal's doesn't.", "The moments are held in their order, which a real crystal may have lost at 300 K. Another order, even of nearly the same energy, can halve or double a heavy mass.", "The remaining notes are on the crystal's structure and ground state.", "With spin–orbit coupling a gap in r²SCAN is usually too narrow, so it needn't be nearer the real one than the gap without.", "The magnetic orders were compared without spin–orbit coupling, which is strong on Ir, and can change which is lowest.", "r²SCAN can choose the wrong magnetic order, or give one to a crystal that really has none."], "caution": "Some of these results are doubtful; see the notes after them.", "structure": {"cell": {"a": 9.59, "c": 9.107}, "sites": [["Lu", "18f", 0.0408, 0.2541, 0.6431], ["Ir", "3a", 0, 0, 0], ["O", "18f", 0.0311, 0.2217, 0.399], ["O", "18f", 0.0381, 0.1879, 0.8871]], "relaxed_in": "r²SCAN", "starting_structure": "a guess, made by putting other elements into another crystal's structure, and relaxing or resizing it with learned potentials"}, "values": {"electron_mass_mₑ": 17, "electron_masses_by_direction_mₑ": {"in the ab plane": 15, "along c": 27}, "electron_density_of_states_mass_mₑ": 10, "effective_density_of_conduction_states_at_300_K_per_cm3": 8.5e+20, "distance_to_the_next_conduction_band_of_its_spin_eV": 0.0, "hole_mass_mₑ": 6.2, "hole_masses_by_direction_mₑ": {"in the ab plane": 5.2, "along c": 10}, "hole_density_of_states_mass_mₑ": 6.0, "effective_density_of_valence_states_at_300_K_per_cm3": 3.7e+20, "distance_to_the_next_valence_band_of_its_spin_eV": 0.0}, "ground_state": {"method": "r²SCAN", "program": "dft", "energy_above_hull_meV_per_atom": 0, "magnetic_order": "antiferromagnetic"}, "notes_on_the_results": {"notes": ["The gap of these bands, 0.87 eV, is well under HSE06's, 1.97, so their edges may be other states than the real ones, or have other shapes.", "The magnetic cell is twice as large as the crystal's primitive cell. That folds the bands, so the next band can be the same one, brought from another wavevector.", "A check of the slopes at some points suggests that the interpolation makes the holes about 12% too heavy.", "The remaining notes are on the crystal's structure and ground state.", "The ground state's band edges weren't searched for again with spin–orbit coupling, so its gap with that may be too wide.", "Without a U, the gap in r²SCAN of a compound with moments on an open d shell can be several times too narrow."]}, "run_times": {"this_property": ["r²SCAN single point with band energies, 11 runs (38 atoms, 80 k-points, spin-polarised): from 80 s (bands at 71 k-points) to 2.5 min (bands at 108 k-points) on 16 vCPUs (AMD EPYC), summing to 20 min.", "BoltzTraP2, band interpolation and Boltzmann transport (38 atoms, 24 bands, 390 irreducible k-points): 14 s on 4 vCPUs (Intel Xeon).", "Together these used 5.4 vCPU-hours."]}}